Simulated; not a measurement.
{"material": "P2₁/m PbTi₃O₇(001) on F-43m BAs(111)B", "family": "junctions of semiconductors and insulators", "design": {"substrate": "BAs", "film": "PbTi3O7", "fit": 1}, "method": "One abrupt interface between two stoichiometric slabs in vacuum, at 0 K, with the film strained to the substrate. Indices are on the axes of each space group's standard setting. Each crystal was relaxed beforehand in r²SCAN+rVV10 in VASP. The learned potential PET-MAD ranked its faces and endings, and with D3 chose the arrangement, and but for magnetic metals and some other magnets set the film's thinning and inner displacements and each slab's far face, which DFT holds as they are. r²SCAN+rVV10 in our DFT code (PAW, 480 eV, dipole correction) relaxed up to 6 Å on each side of the interface, and the same atoms of each slab alone, for up to three pairs of endings. The values are those of the pair with the highest work of separation less the cost of its two cuts, which is the potential's less what the bare slabs gain in DFT. Band edges are those of the unstrained bulk crystals in HSE06, plus any spin–orbit shift from r²SCAN in VASP, lined up by the atoms' potentials in each slab's middle, and followed to the interface along any field there.", "check_against_measurements": {"summary": "The valence offsets were compared with published measurements on 103 pairs, whatever face was measured, and the conduction offsets on 40, many of them derived from measured gaps. They were 0.91 and 0.93 eV off (root mean square). Half of the valence offsets were within 0.38 eV, but 19 missed by over 1 eV, and the worst by 3.9 eV. Sorted afterwards, those with a face that is said to be made neutral by a partly filled plane, or with a warning of a field, did no better than predicting no change, and those with a gap of over 6 eV were about 1.2 eV off. The work and the dipole are unchecked. About a fifth of the library was added after this comparison: most of its magnets, ordered alloys and semimetals, every crystal of over 24 atoms, and those with Pr, Nd or a noble gas.", "properties": {"valence offset": {"bar": "missed, with a mean error in a change of 0.92 eV, against a bar of 0.35 and 1.76 for predicting no change", "least_change_taken_as_resolved": "0.95 eV"}, "conduction offset": {"bar": "missed, with a mean error in a change of 0.70 eV, against a bar of 0.35 and 1.42 for predicting no change", "least_change_taken_as_resolved": "0.95 eV"}}}, "known_limit": "Our DFT code often warns that a k-mesh, which is shifted off Γ, lacks the crystal's symmetry. For 107 bulk crystals with that warning, the HSE06 gaps were within 0.1 eV of VASP's. Its effect on the slabs is untested.", "warnings": ["Nothing tests how far the two crystals would react in time, or whether this interface could be grown. Other faces, endings or oxygen contents can give very different values."], "caution": "Some of these results are doubtful; see the notes after them.", "substrate": {"formula": "BAs", "space_group": "F-43m", "lattice_lengths_A": [4.78, 4.78, 4.78], "face": "(111)B", "cells_in_the_ending": 4, "outer_planes_before_relaxing": "B, As₄ at 2.1 Å, B₄ at 2.8 Å", "on_the_relaxed_bare_face": "each element's outermost atom lies at a depth of 0.0 Å for B and 0.5 Å for As", "hse06_gap_eV": 1.75, "r2scan_rvv10_gap_without_spin_orbit_coupling_eV": 1.34, "spin_orbit_coupling_included": true, "bare_ionisation_energy_eV": 5.31, "bare_electron_affinity_eV": 3.55}, "film": {"formula": "PbTi3O7", "space_group": "P2_1/m", "lattice_lengths_A": [6.585, 3.808, 10.722], "face": "(001)", "cells_in_the_ending": 1, "outer_planes_before_relaxing": "PbO, TiO at 0.9 Å, O at 1.3 Å, O₂ at 2.5 Å", "on_the_relaxed_bare_face": "each element's outermost atom lies at a depth of 0.0 Å for O, 0.3 Å for Pb and 1.3 Å for Ti", "note": "The lattice lengths are the unstrained crystal's, and the bare levels the strained film's.", "hse06_gap_eV": 3.29, "r2scan_rvv10_gap_without_spin_orbit_coupling_eV": 2.32, "spin_orbit_coupling_included": true, "bare_ionisation_energy_eV": 6.16, "bare_electron_affinity_eV": 2.87}, "fit": "3 cells of PbTi₃O₇(001) on 8 of BAs(111)B, with [100] along [10-1], in 79.2 Å² and 260 atoms; the film is strained by +2.7% and +2.5% in the plane and −2.0% along its normal", "values": {"valence_offset_eV": -2.88, "conduction_offset_eV": -1.35, "work_of_separation_J_per_m2": 1.5, "shortest_distance_across_A": 1.36, "interface_dipole_eV": -2.03, "alignment": "staggered (type II), with the lower conduction edge in PbTi₃O₇ and the higher valence edge in BAs"}, "standard_errors": {"valence_offset_eV": 0.2, "conduction_offset_eV": 0.2, "interface_dipole_eV": 0.2}, "definitions": {"valence_offset_eV": "The film's valence edge less the substrate's.", "conduction_offset_eV": "The film's conduction edge less the substrate's.", "work_of_separation_J_per_m2": "The energy to part the interface into two relaxed slabs, with the film still strained.", "shortest_distance_across_A": "The shortest distance between an atom of the substrate and one of the film.", "interface_dipole_eV": "How far joining raises the film's levels against the substrate's, from where a common vacuum level puts them.", "standard_errors": "Rough allowances for tied endings, a field in a slab, charge in r²SCAN's bands or a semimetal's gap on the k-mesh. They aren't statistical, and leave out the method's own error."}, "search": ["the learned potential PET-MAD, with D3's dispersion, relaxed 64 placings of 4 pairs of endings, and has a work of separation of 1.68 J/m² for this one", "BAs(111)B is made neutral by a partly filled outer plane, and ends, before relaxing and in 4 cells of its face, in B, As₄ at 2.1 Å, B₄ at 2.8 Å", "PbTi₃O₇ ends, before relaxing and in one cell of its face, in PbO, TiO at 0.9 Å, O at 1.3 Å, O₂ at 2.5 Å"], "other_endings": ["in the same DFT with PbTi₃O₇ ending in O, TiO at 0.8 Å, O at 1.0 Å, Ti at 1.6 Å, which ranks 0.10 J/m² behind: valence offset −2.40 eV, conduction offset −0.87 eV, dipole −0.59 eV and work of separation 1.39 J/m², with a bare ionisation energy of 7.12 eV for PbTi₃O₇ and O–B nearest across (its joined cell's furthest atom, of O, moved 0.81 Å; less sure, for a field in a slab, states deep in a bare slab's gap, a rearranged bare slab and the start of a reaction or of mixing)", "in the same DFT with BAs ending in As₃, B₄ at 0.7 Å, As₄ at 2.8 Å, which ranks 0.87 J/m² behind: valence offset −2.04 eV, conduction offset −0.50 eV, dipole −1.78 eV and work of separation 0.54 J/m², with a bare ionisation energy of 5.90 eV for BAs and O–As nearest across (its joined cell's furthest atom, of O, moved 2.28 Å; less sure, for a field in a slab, next to no gap in the joined cell, states deep in a bare slab's gap and a rearranged joined cell)"], "bonding": "shortest distance across 1.36 Å (O–B, the film's atom first); contacts within 1.17 times their covalent radii and 0.7 Å of both atoms' shortest: O–B 6.3 per nm² at 1.36–1.49 Å, Pb–As 3.8 per nm² at 2.74–2.88 Å, Ti–As 1.3 per nm² at 2.80 Å", "structure": {"cell_A": [[6.761, 0.0, 0.0], [0.0, 11.71, 0.0], [0.0, 0.0, 56.0]], "symbols": "B B B As As As As B B B B As As As As B B B B As As As As B B B B As As As As B B B B As As As As B B B B As As As As B B B B As As As As B B B B As As As As B B B B As As As As B B B B As As As As B B B B As As As As B B B B As As As As B B B B As As As As B B B B As As As As B B B B As As As As B B B B As As As As B O Ti O O Ti O O Ti O O Ti O O Pb Ti O O O O Ti Pb O O Ti O O Ti O O Ti O O Ti O O Pb Ti O O O O Ti Pb O O Ti O O Ti O O Ti O O Ti O O Pb Ti O O O O Ti Pb O O Ti O O Ti O O Ti O O Ti O O Pb Ti O O O O Ti Pb O O Ti O O Ti O O Ti O O Ti O O Pb Ti O O O O Ti Pb O O Ti O O Ti O O Ti O O Ti O O Pb Ti O O O O Ti Pb O", "substrate_atoms": 128, "positions_from_the_learned_potential_A": [[0.07, 3.87, 7.3], [1.69, 1.06, 7.3], [3.32, 3.87, 7.3], [3.5, 1.89, 7.44], [1.69, 5.02, 7.44], [6.65, 1.89, 7.44], [5.07, 4.88, 7.5], [1.69, 4.89, 9.59], [3.39, 1.95, 9.59], [5.07, 4.88, 9.65], [6.76, 1.95, 9.59], [5.07, 2.93, 10.29], [6.76, 0.0, 10.29], [1.69, 2.93, 10.28], [3.39, 0.0, 10.29], [0.0, 0.0, 12.35], [5.07, 2.93, 12.35], [3.38, -0.0, 12.35], [1.69, 2.93, 12.35], [0.0, 3.9, 13.04], [1.69, 0.98, 13.04], [3.38, 3.9, 13.04], [5.07, 0.98, 13.04], [1.69, 0.98, 15.11], [0.0, 3.9, 15.11], [5.07, 0.98, 15.11], [3.38, 3.9, 15.11], [1.69, 4.88, 15.8], [3.38, 1.95, 15.8], [5.07, 4.88, 15.8], [0.0, 1.95, 15.8], [3.38, 1.95, 17.87], [1.69, 4.88, 17.87], [0.0, 1.95, 17.87], [5.07, 4.88, 17.87], [0.0, 0.0, 18.56], [5.07, 2.93, 18.56], [3.38, -0.0, 18.56], [1.69, 2.93, 18.56], [5.07, 2.93, 20.63], [3.38, 5.85, 20.63], [1.69, 2.93, 20.63], [0.0, 5.85, 20.63], [1.69, 0.98, 21.32], [0.0, 3.9, 21.32], [5.07, 0.98, 21.32], [3.38, 3.9, 21.32], [0.0, 3.91, 23.38], [1.69, 0.96, 23.38], [3.38, 3.89, 23.37], [5.06, 0.97, 23.38], [3.37, 1.94, 24.08], [1.71, 4.88, 24.07], [0.0, 1.95, 24.04], [5.05, 4.88, 24.06], [1.72, 4.87, 26.14], [3.38, 1.93, 26.14], [5.04, 4.88, 26.11], [0.0, 1.96, 26.09], [5.07, 2.92, 26.76], [3.39, 5.81, 26.99], [1.69, 2.92, 26.8], [0.01, 5.86, 26.68], [1.45, 2.89, 28.94], [3.45, 9.72, 7.3], [5.07, 6.91, 7.3], [6.7, 9.73, 7.3], [0.11, 7.75, 7.44], [5.07, 10.87, 7.44], [3.27, 7.74, 7.44], [1.69, 10.74, 7.5], [5.07, 10.74, 9.59], [0.01, 7.8, 9.59], [1.69, 10.74, 9.65], [3.38, 7.8, 9.59], [1.69, 8.78, 10.29], [3.38, 5.86, 10.29], [5.07, 8.79, 10.28], [0.01, 5.86, 10.29], [3.38, 5.85, 12.35], [1.69, 8.78, 12.35], [0.0, 5.85, 12.35], [5.07, 8.78, 12.35], [3.38, 9.76, 13.04], [5.07, 6.83, 13.04], [0.0, 9.76, 13.04], [1.69, 6.83, 13.04], [5.07, 6.83, 15.11], [3.38, 9.76, 15.11], [1.69, 6.83, 15.11], [0.0, 9.76, 15.11], [5.07, 10.73, 15.8], [6.76, 7.81, 15.8], [1.69, 10.73, 15.8], [3.38, 7.81, 15.8], [0.0, 7.81, 17.87], [5.07, 10.73, 17.87], [3.38, 7.81, 17.87], [1.69, 10.73, 17.87], [3.38, 5.85, 18.56], [1.69, 8.78, 18.56], [0.0, 5.85, 18.56], [5.07, 8.78, 18.56], [1.69, 8.78, 20.63], [0.0, 0.0, 20.63], [5.07, 8.78, 20.63], [3.38, -0.0, 20.63], [5.07, 6.83, 21.32], [3.38, 9.76, 21.32], [1.69, 6.83, 21.32], [0.0, 9.76, 21.32], [3.37, 9.74, 23.38], [5.06, 6.84, 23.4], [6.76, 9.77, 23.39], [1.69, 6.83, 23.39], [0.0, 7.84, 24.08], [5.04, 10.72, 24.07], [3.37, 7.8, 24.11], [1.71, 10.72, 24.09], [5.03, 10.76, 26.13], [0.01, 7.83, 26.15], [1.73, 10.72, 26.17], [3.35, 7.77, 26.22], [1.69, 8.78, 26.98], [0.0, 11.7, 26.68], [5.05, 8.78, 26.83], [3.37, 0.03, 26.98], [5.05, 8.76, 28.92], [6.59, 4.82, 48.7], [4.9, 4.82, 48.06], [2.95, 4.82, 48.33], [4.85, 2.87, 47.8], [1.35, 4.82, 47.56], [1.07, 2.87, 47.07], [5.35, 4.82, 46.25], [5.2, 2.87, 45.91], [1.67, 4.82, 45.56], [3.62, 2.87, 45.21], [1.65, 2.89, 45.15], [6.47, 2.86, 44.53], [1.88, 2.89, 43.32], [3.64, 4.79, 43.08], [6.74, 2.82, 42.55], [0.19, 4.84, 42.29], [4.94, 2.91, 42.11], [2.8, 4.79, 40.9], [0.78, 2.86, 40.73], [1.0, 4.87, 40.46], [4.1, 2.89, 39.94], [5.85, 4.82, 39.7], [1.34, 4.82, 38.51], [6.1, 4.77, 37.9], [4.13, 4.8, 37.68], [6.18, 2.87, 37.54], [2.49, 4.87, 36.99], [2.24, 2.88, 36.56], [0.3, 4.82, 36.06], [0.04, 2.83, 35.63], [3.12, 4.83, 35.08], [5.17, 2.9, 34.94], [3.19, 2.92, 34.71], [1.23, 2.88, 34.12], [3.41, 2.89, 32.91], [5.06, 4.91, 32.78], [1.43, 2.89, 32.29], [1.72, 4.81, 31.82], [6.47, 2.88, 31.93], [4.2, 4.99, 30.53], [2.69, 2.89, 29.75], [2.44, 4.99, 30.1], [5.17, 2.9, 29.66], [0.83, 4.14, 29.29], [6.59, 0.92, 48.7], [4.9, 0.91, 48.06], [2.95, 0.92, 48.33], [4.85, 10.67, 47.8], [1.35, 0.92, 47.56], [1.07, 10.68, 47.07], [5.35, 0.92, 46.25], [5.2, 10.67, 45.91], [1.67, 0.92, 45.56], [3.62, 10.68, 45.21], [1.65, 10.69, 45.15], [6.47, 10.67, 44.53], [1.88, 10.7, 43.32], [3.64, 0.89, 43.08], [6.74, 10.63, 42.55], [0.19, 0.94, 42.29], [4.94, 10.72, 42.11], [2.8, 0.89, 40.9], [0.78, 10.67, 40.73], [1.0, 0.97, 40.46], [4.1, 10.7, 39.94], [5.85, 0.92, 39.7], [1.34, 0.92, 38.51], [6.1, 0.87, 37.9], [4.13, 0.9, 37.68], [6.18, 10.67, 37.54], [2.49, 0.96, 36.99], [2.24, 10.69, 36.56], [0.3, 0.91, 36.06], [0.04, 10.64, 35.63], [3.12, 0.93, 35.08], [5.17, 10.71, 34.94], [3.19, 10.73, 34.71], [1.23, 10.68, 34.11], [3.39, 10.69, 32.88], [5.06, 0.9, 32.77], [1.43, 10.64, 32.22], [1.74, 0.96, 31.82], [6.43, 10.73, 31.95], [4.22, 0.8, 30.52], [1.82, 10.69, 30.07], [2.45, 0.79, 30.1], [6.12, 11.37, 29.37], [0.85, 1.62, 29.28], [6.59, 8.73, 48.7], [4.9, 8.72, 48.06], [2.95, 8.73, 48.33], [4.85, 6.77, 47.8], [1.35, 8.72, 47.56], [1.07, 6.77, 47.07], [5.35, 8.72, 46.25], [5.2, 6.77, 45.91], [1.67, 8.72, 45.56], [3.62, 6.77, 45.21], [1.65, 6.79, 45.15], [6.47, 6.77, 44.53], [1.88, 6.79, 43.32], [3.64, 8.7, 43.08], [6.74, 6.73, 42.55], [0.19, 8.74, 42.29], [4.94, 6.82, 42.11], [2.8, 8.7, 40.9], [0.78, 6.77, 40.73], [1.0, 8.77, 40.46], [4.1, 6.79, 39.94], [5.85, 8.72, 39.7], [1.34, 8.73, 38.51], [6.1, 8.68, 37.9], [4.13, 8.71, 37.68], [6.18, 6.77, 37.54], [2.49, 8.77, 36.99], [2.24, 6.78, 36.56], [0.3, 8.72, 36.06], [0.04, 6.74, 35.63], [3.12, 8.74, 35.08], [5.17, 6.8, 34.94], [3.19, 6.82, 34.71], [1.23, 6.78, 34.11], [3.4, 6.8, 32.88], [4.96, 8.76, 32.08], [1.42, 6.85, 32.23], [1.66, 8.75, 31.74], [6.43, 6.78, 31.96], [3.86, 8.74, 29.59], [1.81, 6.8, 30.08], [1.93, 8.75, 29.73], [6.13, 6.14, 29.38], [6.24, 8.72, 29.58]], "relaxed_positions_A": [[0.07, 3.87, 7.3], [1.69, 1.06, 7.3], [3.32, 3.87, 7.3], [3.5, 1.89, 7.44], [1.69, 5.02, 7.44], [6.65, 1.89, 7.44], [5.07, 4.88, 7.5], [1.69, 4.89, 9.59], [3.39, 1.95, 9.59], [5.07, 4.88, 9.65], [6.76, 1.95, 9.59], [5.07, 2.93, 10.29], [6.76, 0.0, 10.29], [1.69, 2.93, 10.28], [3.39, 0.0, 10.29], [0.0, 0.0, 12.35], [5.07, 2.93, 12.35], [3.38, 0.0, 12.35], [1.69, 2.93, 12.35], [0.0, 3.9, 13.04], [1.69, 0.98, 13.04], [3.38, 3.9, 13.04], [5.07, 0.98, 13.04], [1.69, 0.98, 15.11], [0.0, 3.9, 15.11], [5.07, 0.98, 15.11], [3.38, 3.9, 15.11], [1.69, 4.88, 15.8], [3.38, 1.95, 15.8], [5.07, 4.88, 15.8], [0.0, 1.95, 15.8], [3.38, 1.95, 17.87], [1.69, 4.88, 17.87], [0.0, 1.95, 17.87], [5.07, 4.88, 17.87], [0.0, 0.0, 18.56], [5.07, 2.93, 18.56], [3.38, 0.0, 18.56], [1.69, 2.93, 18.56], [5.07, 2.93, 20.63], [3.38, 5.85, 20.63], [1.69, 2.93, 20.63], [0.0, 5.85, 20.63], [1.69, 0.98, 21.32], [0.0, 3.9, 21.32], [5.07, 0.98, 21.32], [3.38, 3.9, 21.32], [-0.01, 3.91, 23.39], [1.69, 0.96, 23.39], [3.37, 3.89, 23.38], [5.06, 0.97, 23.38], [3.37, 1.94, 24.07], [1.7, 4.88, 24.07], [-0.0, 1.95, 24.05], [5.05, 4.88, 24.06], [1.71, 4.87, 26.14], [3.38, 1.93, 26.14], [5.03, 4.88, 26.11], [-0.0, 1.95, 26.1], [5.07, 2.93, 26.78], [3.38, 5.81, 27.0], [1.69, 2.92, 26.79], [-0.01, 5.86, 26.71], [1.49, 2.89, 28.91], [3.45, 9.72, 7.3], [5.07, 6.91, 7.3], [6.7, 9.73, 7.3], [0.11, 7.75, 7.44], [5.07, 10.87, 7.44], [3.27, 7.74, 7.44], [1.69, 10.74, 7.5], [5.07, 10.74, 9.59], [0.01, 7.8, 9.59], [1.69, 10.74, 9.65], [3.38, 7.8, 9.59], [1.69, 8.78, 10.29], [3.38, 5.86, 10.29], [5.07, 8.79, 10.28], [0.01, 5.86, 10.29], [3.38, 5.85, 12.35], [1.69, 8.78, 12.35], [0.0, 5.85, 12.35], [5.07, 8.78, 12.35], [3.38, 9.76, 13.04], [5.07, 6.83, 13.04], [0.0, 9.76, 13.04], [1.69, 6.83, 13.04], [5.07, 6.83, 15.11], [3.38, 9.76, 15.11], [1.69, 6.83, 15.11], [0.0, 9.76, 15.11], [5.07, 10.73, 15.8], [6.76, 7.81, 15.8], [1.69, 10.73, 15.8], [3.38, 7.81, 15.8], [0.0, 7.81, 17.87], [5.07, 10.73, 17.87], [3.38, 7.81, 17.87], [1.69, 10.73, 17.87], [3.38, 5.85, 18.56], [1.69, 8.78, 18.56], [0.0, 5.85, 18.56], [5.07, 8.78, 18.56], [1.69, 8.78, 20.63], [0.0, 0.0, 20.63], [5.07, 8.78, 20.63], [3.38, 0.0, 20.63], [5.07, 6.83, 21.32], [3.38, 9.76, 21.32], [1.69, 6.83, 21.32], [0.0, 9.76, 21.32], [3.37, 9.74, 23.38], [5.06, 6.84, 23.4], [6.76, 9.77, 23.39], [1.69, 6.83, 23.4], [0.0, 7.83, 24.07], [5.04, 10.72, 24.07], [3.36, 7.8, 24.12], [1.7, 10.72, 24.1], [5.02, 10.75, 26.13], [0.01, 7.83, 26.14], [1.72, 10.72, 26.19], [3.34, 7.76, 26.23], [1.68, 8.78, 26.98], [-0.01, 11.69, 26.71], [5.05, 8.77, 26.81], [3.37, 0.03, 26.99], [5.06, 8.75, 28.91], [6.63, 4.82, 48.75], [4.94, 4.82, 48.1], [2.99, 4.82, 48.37], [4.89, 2.87, 47.84], [1.39, 4.82, 47.6], [1.12, 2.87, 47.11], [5.4, 4.82, 46.29], [5.25, 2.87, 45.95], [1.71, 4.82, 45.61], [3.66, 2.87, 45.25], [1.69, 2.89, 45.19], [6.51, 2.86, 44.57], [1.93, 2.89, 43.36], [3.68, 4.79, 43.12], [6.78, 2.82, 42.59], [0.24, 4.84, 42.33], [4.98, 2.91, 42.15], [2.84, 4.79, 40.95], [0.82, 2.86, 40.77], [1.04, 4.87, 40.51], [4.14, 2.89, 39.98], [5.89, 4.82, 39.74], [1.38, 4.82, 38.56], [6.14, 4.77, 37.95], [4.17, 4.8, 37.72], [6.23, 2.87, 37.58], [2.54, 4.87, 37.03], [2.29, 2.88, 36.61], [0.34, 4.82, 36.1], [0.09, 2.83, 35.67], [3.16, 4.83, 35.13], [5.22, 2.9, 34.98], [3.24, 2.92, 34.76], [1.27, 2.87, 34.18], [3.44, 2.9, 32.95], [5.11, 4.9, 32.76], [1.47, 2.89, 32.32], [1.75, 4.84, 31.84], [6.51, 2.91, 32.01], [4.21, 4.96, 30.54], [2.74, 2.88, 29.72], [2.46, 4.99, 30.1], [5.2, 2.89, 29.66], [0.88, 4.15, 29.29], [6.63, 0.92, 48.75], [4.94, 0.91, 48.1], [2.99, 0.92, 48.37], [4.89, 10.67, 47.84], [1.39, 0.92, 47.6], [1.12, 10.68, 47.11], [5.4, 0.92, 46.29], [5.25, 10.67, 45.95], [1.71, 0.92, 45.61], [3.66, 10.68, 45.25], [1.69, 10.69, 45.19], [6.51, 10.67, 44.57], [1.93, 10.7, 43.36], [3.68, 0.89, 43.12], [6.78, 10.63, 42.59], [0.24, 0.94, 42.33], [4.98, 10.72, 42.15], [2.84, 0.89, 40.95], [0.82, 10.67, 40.77], [1.04, 0.97, 40.51], [4.14, 10.7, 39.98], [5.89, 0.92, 39.74], [1.38, 0.92, 38.56], [6.14, 0.87, 37.95], [4.17, 0.9, 37.72], [6.23, 10.67, 37.58], [2.54, 0.96, 37.03], [2.29, 10.69, 36.61], [0.34, 0.91, 36.1], [0.09, 10.64, 35.67], [3.16, 0.93, 35.13], [5.22, 10.71, 34.98], [3.24, 10.73, 34.76], [1.27, 10.68, 34.18], [3.42, 10.71, 32.93], [5.11, 0.88, 32.76], [1.47, 10.64, 32.26], [1.73, 0.95, 31.84], [6.47, 10.67, 32.04], [4.19, 0.8, 30.56], [1.82, 10.68, 30.11], [2.46, 0.8, 30.1], [6.16, 11.39, 29.37], [0.87, 1.64, 29.29], [6.63, 8.73, 48.75], [4.94, 8.72, 48.1], [2.99, 8.73, 48.37], [4.89, 6.77, 47.84], [1.39, 8.72, 47.6], [1.12, 6.77, 47.11], [5.4, 8.72, 46.29], [5.25, 6.77, 45.95], [1.71, 8.72, 45.61], [3.66, 6.77, 45.25], [1.69, 6.79, 45.19], [6.51, 6.77, 44.57], [1.93, 6.79, 43.36], [3.68, 8.7, 43.12], [6.78, 6.73, 42.59], [0.24, 8.74, 42.33], [4.98, 6.82, 42.15], [2.84, 8.7, 40.95], [0.82, 6.77, 40.77], [1.04, 8.77, 40.51], [4.14, 6.79, 39.98], [5.89, 8.72, 39.74], [1.38, 8.73, 38.56], [6.14, 8.68, 37.95], [4.17, 8.71, 37.72], [6.23, 6.77, 37.58], [2.54, 8.77, 37.03], [2.29, 6.78, 36.61], [0.34, 8.72, 36.1], [0.09, 6.74, 35.67], [3.16, 8.74, 35.13], [5.22, 6.8, 34.98], [3.24, 6.82, 34.76], [1.27, 6.78, 34.18], [3.42, 6.81, 32.93], [5.0, 8.75, 32.08], [1.47, 6.85, 32.27], [1.71, 8.75, 31.77], [6.47, 6.83, 32.04], [3.85, 8.75, 29.56], [1.83, 6.82, 30.13], [1.97, 8.75, 29.77], [6.16, 6.11, 29.38], [6.23, 8.73, 29.61]], "largest_force_eV_per_A": 0.036}, "notes_on_the_results": {"warnings": ["The slab of BAs carries a field, by which its levels are put 0.59 eV higher at the interface than in its middle. The values are less sure for that.", "Alone, the slab of BAs has states deep in its gap, as a face that isn't fully reconstructed does. Its bare levels, the dipole and the work may therefore be far from a real surface's, and so may the line-up where the crystals hardly bond.", "The slab of PbTi₃O₇ carries a field, by which its levels are put 0.20 eV lower at the interface than in its middle. The values are less sure for that.", "In r²SCAN's narrower gaps the two crystals' bands overlap, so charge that passes between them may make the offsets too small.", "The joined cell has rearranged, moving an atom of O in PbTi₃O₇ by 1.3 Å, and another search could end elsewhere.", "Alone, the slab of BAs has rearranged, moving an atom of B by 2.3 Å. Its bare levels are that slab's, and the work is measured against it."]}, "run_times": ["structure search with the learned potential PET-MAD and D3 (260 atoms): 1,038 s on 16 vCPUs (AMD EPYC).", "r²SCAN+rVV10 potentials and edges of a bulk crystal in our DFT code, 2 runs (2 to 22 atoms): 4 to 18 s each on 16 vCPUs (AMD EPYC).", "HSE06 band edges of a bulk crystal in our DFT code (2 atoms): 8 s on 16 vCPUs (Intel Xeon).", "HSE06 band edges of a bulk crystal in our DFT code (22 atoms): 10 s on 60 vCPUs (AMD EPYC).", "r²SCAN+rVV10 relaxation of a slab in our DFT code, 7 runs (128 to 260 atoms): 127 to 1,554 s each on 16 vCPUs (AMD EPYC, Intel Xeon).", "r²SCAN+rVV10 single point of a slab in our DFT code, 7 runs (128 to 260 atoms): 71 to 533 s each on 16 vCPUs (AMD EPYC)."]}